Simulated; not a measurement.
{"formula": "Ba2BN2F", "space_group": "Pnma", "property": "dielectric response", "method": {"name": "r²SCAN perturbation theory, at 0 K", "program": "dft", "known_error": "In our tests against measurements, in r²SCAN, electronic permittivities of main-group and closed-shell compounds were typically 4% too high (65 crystals), and static ones under 20 were 4% off (85, mostly measured at room temperature)."}, "notes": ["The indices and the reflectance, at normal incidence, hold well below the gap and above the vibrations, and the polarisability is by Clausius and Mossotti's relation. A single permittivity is a mean over directions, and the single index and the reflectance follow from the mean electronic permittivity. The principal indices are listed lowest first, and the birefringence is their spread.", "Tensors have x along a and y in the plane of a and b, and a Born tensor is that of the atom at its site's listed position, with a row for each direction of the field. An element's sites are numbered in the structure's order.", "The listed frequencies are harmonic, at Γ and transverse, with each degenerate set given once. Stability away from Γ wasn't calculated.", "The remaining notes are on the crystal's structure and ground state.", "The gap in r²SCAN is typically 20 to 30% too narrow, by our tests."], "structure": {"cell": {"a": 10.607, "b": 4.192, "c": 10.536}, "sites": [["Ba", "4c", 0.0287, 0.25, 0.1654], ["Ba", "4c", 0.1777, 0.25, 0.5144], ["B", "4c", 0.2226, 0.25, 0.8299], ["N", "4c", 0.1422, 0.25, 0.9293], ["N", "4c", 0.3111, 0.25, 0.7397], ["F", "4c", 0.4495, 0.25, 0.0949]], "relaxed_in": "r²SCAN", "starting_structure": "a guess, made by putting other elements into another crystal's structure, and relaxing or resizing it with learned potentials"}, "values": {"static_permittivity": 12.9, "electronic_permittivity": 3.63, "ionic_permittivity": 9.25, "refractive_index": 1.91, "principal_refractive_indices": [1.842, 1.903, 1.969], "birefringence": 0.127, "reflectance_below_the_gap": 0.097, "electronic_polarisability_Å3_per_formula_unit": 13.1, "static_permittivity_tensor": [[12.8, 0, 0], [0, 12.9, 0], [0, 0, 13.0]], "electronic_permittivity_tensor": [[3.62, 0, 0], [0, 3.39, 0], [0, 0, 3.88]], "born_charges_e": [{"site": "Ba1", "mean": 2.76, "tensor": [[2.82, 0, 0], [0, 2.67, 0], [0.01, 0, 2.79]]}, {"site": "Ba2", "mean": 2.6, "tensor": [[2.43, 0, -0.17], [0, 2.7, 0], [0.07, 0, 2.67]]}, {"site": "B", "mean": 0.76, "tensor": [[1.17, 0, -1.78], [0, -0.43, 0], [-1.82, 0, 1.53]]}, {"site": "N1", "mean": -2.38, "tensor": [[-2.53, 0, 0.86], [0, -1.77, 0], [0.85, 0, -2.84]]}, {"site": "N2", "mean": -2.27, "tensor": [[-2.31, 0, 0.87], [0, -1.76, 0], [0.92, 0, -2.75]]}, {"site": "F", "mean": -1.46, "tensor": [[-1.59, 0, -0.26], [0, -1.42, 0], [-0.11, 0, -1.39]]}], "infrared_active_frequencies_cm-1": [58, 64, 70, 89, 108, 115, 116, 168, 168, 170, 175, 184, 188, 207, 212, 213, 238, 293, 305, 317, 604, 616, 617, 1052, 1054, 1696, 1697], "permittivity_that_each_adds": [0.12, 0.01, 0.06, 0.0, 0.01, 0.01, 0.03, 2.65, 2.94, 2.13, 0.36, 0.0, 0.03, 0.18, 0.14, 0.39, 0.06, 0.0, 0.0, 0.0, 0.01, 0.0, 0.01, 0.0, 0.0, 0.06, 0.05], "other_optical_frequencies_cm-1": [21, 39, 59, 62, 64, 65, 71, 73, 84, 86, 111, 118, 121, 143, 145, 153, 168, 171, 178, 183, 192, 192, 193, 202, 209, 211, 226, 229, 232, 234, 271, 276, 295, 603, 604, 604, 616, 619, 1051, 1053, 1681, 1746], "highest_polar_longitudinal_frequency_cm-1": 1737}, "ground_state": {"method": "r²SCAN", "program": "dft", "energy_above_hull_meV_per_atom": 0, "magnetic_order": "none"}, "notes_on_the_results": {"notes": ["Of the 9.25 that the ions add to the mean permittivity, 2.94 comes from the vibration at 168 cm⁻¹ (kinetic energy 65% N, 17% B and 15% Ba), 2.65 from that at 168 cm⁻¹ (52% N, 19% Ba, 16% B and 14% F) and 2.13 from that at 170 cm⁻¹ (64% N, 23% B and 12% Ba). The lowest vibration that adds 0.1 or more is at 58 cm⁻¹ (86% Ba), and adds 0.12. The polar vibrations' mean frequency, weighted by what each adds and taken over inverse squares, is 161 cm⁻¹.", "The lowest optical vibration's kinetic energy is 81% Ba and 16% N, and the highest one's 70% B and 30% N.", "The structure's symmetry forbids piezoelectricity."]}, "run_times": {"this_property": ["r²SCAN DFPT Γ-point phonons, permittivity and Born charges with their ground state (24 atoms, 32 k-points, further k-points of its own for the field's response): 66 s on 16 vCPUs (AMD EPYC)."]}}